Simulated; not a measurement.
{"series": "Ordered monolayers: R = 1H,1H,2H,2H-perfluorodecyl; bare WC(0001), ending in W; 2.73 molecules per nm²", "what_changes": "the head", "about": "These values are gathered from the members' own records, and the series may have further members that aren't given here. A pair of members is compared in the methods that have both. The methods disagree on it if two put it in opposite orders, each by more than any stated margin, and it's otherwise too close to tell if one is within that margin. Signs are counted likewise. A percentage is null where the mean size is within the margin. Agreement between methods doesn't show that they're right.", "quantities": [{"quantity": "the energy of the equation, per molecule, in eV", "methods_and_checks": ["Plane-wave PAW DFT in VASP 6.6.1, at 0 K with no vibrations. rev-vdW-DF2 relaxed the structures, and r²SCAN+rVV10, optB88-vdW and BEEF-vdW are single points on those. These calculations missed our marks against measured monolayers, as their changes of work function are off by 69 to 87%, mostly too negative, and their energies are unchecked. A second, harder search of 55 random layers found a packing over 0.1 eV lower for 3 of them, by up to 0.3 eV (16%). It moved their changes of work function, which depend strongly on the packing, by about 0.14 eV (12%) on average, and by up to 1.6 eV."], "members": [{"member": "R–COOH → RCOO* + ½ H₂", "note": "A carboxylate has bent over, and binds through its carbon too, with two single C–O bonds. Its dipole is unlike the upright form's.", "rev-vdW-DF2": -2.47, "r²SCAN+rVV10": -2.71, "optB88-vdW": -2.98, "BEEF-vdW": -1.91}, {"member": "R–NH₂ → RNH₂*", "rev-vdW-DF2": -1.89, "r²SCAN+rVV10": -2.16, "optB88-vdW": -2.37, "BEEF-vdW": -1.68}, {"member": "R–PO(OH)₂ → RPO₃H* + ½ H₂", "rev-vdW-DF2": -3.24, "r²SCAN+rVV10": -3.38, "optB88-vdW": -3.78, "BEEF-vdW": -2.96}, {"member": "R–SH → RS* + ½ H₂", "rev-vdW-DF2": -3.24, "r²SCAN+rVV10": -3.56, "optB88-vdW": -3.63, "BEEF-vdW": -3.01}], "agreement": {"margin": 0.1, "all methods": {"on_each_member's_sign": {"agree": 4, "disagree": 0}, "on_each_pair's_order": {"agree": 5, "disagree": 1}}, "r²SCAN+rVV10 against rev-vdW-DF2": {"on_each_member's_sign": {"agree": 4, "disagree": 0}, "on_each_pair's_order": {"agree": 5, "disagree": 0, "too_close_to_tell": 1}, "mean_difference": -0.242, "mean_absolute_difference_as_percent_of_the_mean_size": 8.9, "mean_absolute_difference_in_changes_between_members_as_percent_of_their_mean_size": 11.8}, "optB88-vdW against rev-vdW-DF2": {"on_each_member's_sign": {"agree": 4, "disagree": 0}, "on_each_pair's_order": {"agree": 5, "disagree": 0, "too_close_to_tell": 1}, "mean_difference": -0.48, "mean_absolute_difference_as_percent_of_the_mean_size": 17.7, "mean_absolute_difference_in_changes_between_members_as_percent_of_their_mean_size": 10.0}, "BEEF-vdW against rev-vdW-DF2": {"on_each_member's_sign": {"agree": 4, "disagree": 0}, "on_each_pair's_order": {"agree": 5, "disagree": 0, "too_close_to_tell": 1}, "mean_difference": 0.32, "mean_absolute_difference_as_percent_of_the_mean_size": 11.8, "mean_absolute_difference_in_changes_between_members_as_percent_of_their_mean_size": 22.8}}}, {"quantity": "the change of work function, in eV", "methods_and_checks": ["Plane-wave PAW DFT in VASP 6.6.1, at 0 K with no vibrations. rev-vdW-DF2 relaxed the structures, and r²SCAN+rVV10, optB88-vdW and BEEF-vdW are single points on those. These calculations missed our marks against measured monolayers, as their changes of work function are off by 69 to 87%, mostly too negative, and their energies are unchecked. A second, harder search of 55 random layers found a packing over 0.1 eV lower for 3 of them, by up to 0.3 eV (16%). It moved their changes of work function, which depend strongly on the packing, by about 0.14 eV (12%) on average, and by up to 1.6 eV."], "members": [{"member": "R–COOH → RCOO* + ½ H₂", "note": "A carboxylate has bent over, and binds through its carbon too, with two single C–O bonds. Its dipole is unlike the upright form's.", "rev-vdW-DF2": -0.06, "r²SCAN+rVV10": -0.24, "optB88-vdW": -0.01, "BEEF-vdW": 0.04}, {"member": "R–NH₂ → RNH₂*", "rev-vdW-DF2": -1.22, "r²SCAN+rVV10": -1.33, "optB88-vdW": -1.22, "BEEF-vdW": -1.15}, {"member": "R–PO(OH)₂ → RPO₃H* + ½ H₂", "rev-vdW-DF2": -0.55, "r²SCAN+rVV10": -0.78, "optB88-vdW": -0.54, "BEEF-vdW": -0.47}, {"member": "R–SH → RS* + ½ H₂", "rev-vdW-DF2": -1.34, "r²SCAN+rVV10": -1.62, "optB88-vdW": -1.31, "BEEF-vdW": -1.26}], "agreement": {"margin": 0.3, "all methods": {"on_each_member's_sign": {"agree": 3, "disagree": 0, "too_close_to_tell": 1}, "on_each_pair's_order": {"agree": 5, "disagree": 0, "too_close_to_tell": 1}}, "r²SCAN+rVV10 against rev-vdW-DF2": {"on_each_member's_sign": {"agree": 3, "disagree": 0, "too_close_to_tell": 1}, "on_each_pair's_order": {"agree": 5, "disagree": 0, "too_close_to_tell": 1}, "mean_difference": -0.2, "mean_absolute_difference_as_percent_of_the_mean_size": 25.2, "mean_absolute_difference_in_changes_between_members_as_percent_of_their_mean_size": 12.4}, "optB88-vdW against rev-vdW-DF2": {"on_each_member's_sign": {"agree": 3, "disagree": 0, "too_close_to_tell": 1}, "on_each_pair's_order": {"agree": 5, "disagree": 0, "too_close_to_tell": 1}, "mean_difference": 0.0225, "mean_absolute_difference_as_percent_of_the_mean_size": 2.8, "mean_absolute_difference_in_changes_between_members_as_percent_of_their_mean_size": 3.8}, "BEEF-vdW against rev-vdW-DF2": {"on_each_member's_sign": {"agree": 3, "disagree": 0, "too_close_to_tell": 1}, "on_each_pair's_order": {"agree": 5, "disagree": 0, "too_close_to_tell": 1}, "mean_difference": 0.0825, "mean_absolute_difference_as_percent_of_the_mean_size": 10.4, "mean_absolute_difference_in_changes_between_members_as_percent_of_their_mean_size": 2.0}}}]}